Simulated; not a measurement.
{"reaction": "Ru(tmm)(CO)2 + Si(NH2)(OSiH3)3 → RuH(NHSi(OSiH3)3)(tmm)(CO)2", "site": "Si(NH2)(OSiH3)3 stands for an amino group on oxide. The surface is silicon oxynitride.", "fragment": "Ru(tmm)(CO)2 is a fragment of the precursor Ru(tmm)(CO)3, and the cost of making it is left out.", "what": "Oxidative addition. It breaks H–N, and makes Ru–H and Ru–N.", "abbreviations": {"tmm": "trimethylenemethane, C4H6"}, "about": "In area-selective deposition, unwanted growth often starts at a few sites or flaws of the surface that should stay bare. This is one first reaction at such a site, of a precursor, a fragment of one, an inhibitor, a co-reactant or a by-product. The second reactant is a small molecule that stands for one site of a surface, and its other groups only cap the bonds that would go on into the solid. It's free in the gas, so it lacks the solid's stiffness, crowding and neighbouring sites, and a cap that bends round and binds can set a value or a trend. Each molecule is taken as a monomer, though some dimerise, as many of Al's do. The entropies and rates are those of two free molecules, so they don't give a chance of sticking to a surface. The reaction was listed by rule, so the same pair may react faster in another way, and its molecules may never have been made. A complex may be held by a cap, and needn't be the lowest. Formulas show which atoms were joined at the start, and no multiple bonds.", "method": {"program": "PySCF 2.15.1, in Gaussian basis sets with density fitting. Elements beyond Kr have scalar-relativistic core potentials, and lighter ones no relativity.", "search": "The learned potential OrbMol-v2 searched each molecule's shapes, conformers and spins. It sought the path from random guesses with the bonds half made, and by drawing the free molecules together, and followed each saddle down on both sides. Isomers of one complex are taken to interconvert freely.", "structures": "The lowest few forms of each molecule and the lowest path's saddles were relaxed in ωB97X-D3(BJ), in def2-TZVP with def2-SVP on C and H. So were that path's intermediates, and the reactants' complex and the deepest one where the potential binds them by over 34 kJ/mol, in one whole spin. That functional also gave the harmonic vibrations (by finite differences), the dipoles, the Mayer bond orders and the Hirshfeld charges, whose free atoms are spherical, spin-restricted Hartree–Fock ones.", "energies": "Single points on those structures in def2-TZVPD, with no counterpoise correction. ωB97M-V is the main method, and each molecule has the spin that is lowest in it. Open shells are unrestricted, and so is a singlet saddle, pair's complex or molecule with a partly filled d shell, where ωB97X-D3(BJ) finds that lower. Those states were tested for stability only in that functional, from which the others start. The d⁰ molecules of Cr, Ru and Os were tested too, unless a doubt says otherwise, but are taken as open shells only where all four functionals prefer that by 8 kJ/mol or more, since exact exchange favours it. Other singlet molecules are restricted and untested. r²SCAN has no exact exchange, and usually puts barriers too low. Spin–orbit coupling is left out, but for the levels of free O, OH and halogen atoms, which are from separate first-order PBE0 runs in our DFT code.", "thermal_terms": "Ideal gases at 1 bar, of rigid rotors with unscaled harmonic vibrations, each in one conformer. The entropy of modes under about 100 cm⁻¹ is damped by Grimme's formula. All the methods share these terms.", "rates": "Transition-state theory from the free reactants over each saddle, with Eckart's tunnelling. That is in series with their meeting, as hard spheres 5 Å across, and with the products' parting, by detailed balance with such a meeting (or for a single product, with its falling apart at kT/h). They're forward rates, in the limit of high pressure, with any complex in a steady state. An error of 10 kJ/mol changes one eightfold at 300 °C. The shared entropies' error can be tenfold too, and isn't in the spread."}, "known_errors": ["Against measurements on small molecules, ωB97M-V missed three of our five marks. Its reaction enthalpies are off by 7 kJ/mol on average (8%) in 27 cases with no transition metal, which passed, and by 20 (24%) in 14 with one, which missed. Its 16 rates of abstraction are off threefold on average, which passed. Its 12 other rates are off twentyfold, and their changes between like cases by 106%, which missed. The worst are its only two of transition metals: Ti(NMe2)4 with NH3 is ten million times too slow, for no known reason, and Fe(CO)4 with H2, which changes spin, 20,000 times too fast. Its 20 activation energies are off by 7 kJ/mol (42%), which missed. In that order CCSD(T), which lacks that Ti case, is off by 6%, 16%, elevenfold, eightfold and 21%. Four more cases have no calculated rate. Nearly all the rates are of silanes and germanes, and none is of Mo, W, Ru, Rh or Ir, nor of an exchange between centres, a silylation, an addition to an oxo or a transfer of O.", "In 47 random cases with a rate, most of them small, a separate search from other random starts gave one over ten times higher in 1 (2%), by 300,000 times, and over ten times lower in 2.", "DFT refines only the potential's lowest saddle for a stage, unless that fails. ", "No site's model was checked against a measurement on a surface. So a small difference between two sites may be chance."], "molecules": {"Ru(tmm)(CO)2": {"spin": "singlet", "charges_e": ["Ru +0.34"], "dipole_D": 1.52, "symmetry_number": 1}, "Si(NH2)(OSiH3)3": {"spin": "singlet", "reacting_bonds": ["H–N 1.01 Å, order 0.93"], "dipole_D": 1.16, "symmetry_number": 1}, "RuH(NHSi(OSiH3)3)(tmm)(CO)2": {"search": "This form is from a further search, which tried other starts in this spin. It's 86 kJ/mol under the first search's in ωB97M-V, from which the path was sought.", "spin": "singlet", "other_spins_over_it_kJ_mol": {"triplet": {"ωB97M-V": 85.6, "PW6B95-D3(BJ)": 89.2, "PBE0-D3(BJ)": 88.4, "r²SCAN-D4": 80.4}}, "reacting_bonds": ["Ru–H 1.63 Å, order 0.59", "Ru–N 2.09 Å, order 0.62"], "charges_e": ["Ru +0.41"], "dipole_D": 3.81, "symmetry_number": 1}}, "the_parted_bond_in_the_product": "H–N 2.33 Å, order 0.05", "reaction_enthalpy_at_298_K_kJ_mol": {"ωB97M-V": 63.0, "PW6B95-D3(BJ)": 66.7, "PBE0-D3(BJ)": 57.4, "r²SCAN-D4": 45.7, "range": "21.0 kJ/mol, 36% of their mean size", "signs": "agree"}, "of_which_zero_point_kJ_mol": -2.1, "reaction_entropy_at_298_K_J_mol_K": -217.0, "ωB97M-V_reaction_free_energy_at_1_bar_kJ_mol": {"100 °C": 144.6, "200 °C": 167.0, "300 °C": 189.3, "400 °C": 211.5}, "paths": [{"whole_spin": "singlet", "tries": 300, "path": "The lowest found. A lower one may exist.", "stages": [{"saddle_between": "the reactants' complex and the product, by descents on the potential, whose saddle is like this one", "imaginary_mode_cm-1": "733i", "enthalpy_over_the_free_reactants_at_298_K_kJ_mol": {"ωB97M-V": 69.9, "PW6B95-D3(BJ)": 75.2, "PBE0-D3(BJ)": 65.3, "r²SCAN-D4": 55.4, "range": "19.8 kJ/mol, 30% of their mean size", "signs": "agree"}, "of_which_zero_point_kJ_mol": -6.7, "entropy_at_298_K_J_mol_K": -206.4, "parting": ["H–N 1.76 Å, order 0.13"], "forming": ["Ru–H 1.59 Å, order 0.61", "Ru–N 2.13 Å, order 0.54"], "other_bonds_between_the_two": ["C–H 1.82 Å, order 0.18"], "charge_on_the_first_reactants_atoms_e": 0.3, "structure_Å": "Ru 0.00 0.00 0.00; C 1.31 1.24 -1.24; H 2.30 0.82 -1.48; H 1.31 2.30 -0.97; C 0.17 0.72 -1.94; C 0.18 -0.72 -2.06; H -0.71 -1.22 -2.45; H 1.13 -1.22 -2.29; C -1.10 1.20 -1.50; H -2.01 0.73 -1.89; H -1.20 2.23 -1.15; C 1.26 -1.32 0.49; O 2.03 -2.13 0.73; C -1.53 -1.04 0.58; O -2.43 -1.68 0.83; N -0.31 1.58 1.39; H 0.75 0.18 1.39; H 0.34 2.35 1.29; Si -1.80 1.82 2.11; O -2.10 0.66 3.24; Si -1.06 -0.17 4.19; H 0.00 0.72 4.73; H -1.82 -0.77 5.31; H -0.41 -1.27 3.42; O -1.85 3.27 2.85; Si -2.35 3.76 4.33; H -2.02 5.20 4.47; H -3.82 3.57 4.48; H -1.66 3.00 5.40; O -3.05 1.71 1.06; Si -4.65 1.41 1.22; H -5.25 2.30 2.25; H -4.89 0.00 1.59; H -5.29 1.68 -0.10"}], "lowest_complexes_found": [{"what": "the reactants' complex", "enthalpy_over_the_free_reactants_at_298_K_kJ_mol": {"ωB97M-V": -118.9, "PW6B95-D3(BJ)": -114.8, "PBE0-D3(BJ)": -117.6, "r²SCAN-D4": -116.6, "range": "4.1 kJ/mol, 4% of their mean size", "signs": "agree"}, "entropy_at_298_K_J_mol_K": -220.0, "parting": ["H–N 1.02 Å, order 0.91"], "forming": ["Ru–H 2.68 Å, order 0.03", "Ru–N 2.23 Å, order 0.36"], "charge_on_the_first_reactants_atoms_e": -0.12}]}], "rates": {"°C": [100, 200, 300, 400], "log10_rate_constant_cm3_per_molecule_and_s": {"ωB97M-V": [-27.1, -25.1, -23.7, -22.7], "PW6B95-D3(BJ)": [-27.8, -25.6, -24.1, -23.0], "PBE0-D3(BJ)": [-26.4, -24.5, -23.2, -22.3], "r²SCAN-D4": [-25.0, -23.4, -22.2, -21.5], "range": [2.8, 2.2, 1.9, 1.5]}, "ωB97M-V_log10_chance_per_collision": [-17.5, -15.4, -14.1, -13.1], "ωB97M-V_limited_at_300_°C_by": "a saddle", "ωB97M-V_tunnelling_factor_at_the_highest_saddle": [1.3, 1.2, 1.1, 1.1]}, "doubts": ["Some of these results are doubtful; see the notes after them."], "notes_on_the_results": {"doubts": ["The pair has a bound form at -119 kJ/mol in ωB97M-V, far under both the free reactants and the products. Unless only a cap holds that, the molecule may stay on the site instead, or react in another way.", "In ωB97X-D3(BJ) RuH(NHSi(OSiH3)3)(tmm)(CO)2 has a singlet form at least 102 kJ/mol lower, in which a new C–H bond has formed, so it may not last."]}, "run_times": ["search over shapes, conformers and spins, with the learned potential OrbMol-v2, 2 runs (15 to 19 atoms): 65 to 71 s each on 4 vCPUs (AMD EPYC, Intel Xeon).", "ωB97X-D3(BJ) relaxations and vibrations, and single points in four functionals, in PySCF (15 atoms): 1,134 s on 8 vCPUs (AMD EPYC).", "ωB97X-D3(BJ) relaxations and vibrations, and single points in four functionals, in PySCF (19 atoms): 1,183 s on 16 vCPUs (AMD EPYC).", "search over shapes, conformers and spins, with the learned potential OrbMol-v2 (34 atoms): 384 s on 16 vCPUs (AMD EPYC).", "ωB97X-D3(BJ) relaxations and vibrations, and single points in four functionals, in PySCF, 3 runs (34 atoms): 10,820 to 28,099 s each on 32 vCPUs (AMD EPYC, Intel Xeon).", "search for a reaction's path, with the learned potential OrbMol-v2, 6 runs (34 atoms): 1,282 to 2,190 s each on 16 vCPUs (AMD EPYC, Intel Xeon).", "ωB97X-D3(BJ) saddle search and vibrations, and single points in four functionals, in PySCF, 2 runs (34 atoms): 8,291 to 16,972 s each on 32 vCPUs (AMD EPYC, Intel Xeon).", "ωB97X-D3(BJ) relaxation of a complex, its vibrations, and single points in four functionals, in PySCF (34 atoms): 15,207 s on 32 vCPUs (AMD EPYC)."]}